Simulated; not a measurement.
{"property": "segregation of a dopant, solute or vacancy to a planar fault", "host": "Si", "host_structure": "diamond-cubic", "fault": "intrinsic stacking fault on (1 1 1)", "guest": "N on a site of Si, neutral, with its carrier, as in a heavily doped crystal", "series": ["Guests on sites of Si at the intrinsic stacking fault on (1 1 1) in diamond-cubic Si"], "definition": "A segregation energy is that of the cell with the guest at a site, less that with it at the reference, 12.2 Å from the fault's middle. A negative one means that the fault binds the guest. The record is for this charge alone, which needn't be the stable one. The dopant's carrier stays in the cell, at 2.6×10²⁰ per cm³, so a shallow one stands for a heavily doped crystal, and not for a lone neutral dopant.", "method": "r²SCAN, with plane waves and PAW, in a fixed periodic cell of 192 sites, in which the faults lie 25 Å apart and the guest 13.3 Å from its images. The learned potential PET-MAD, which knows no charge, relaxed 24 starts, with the guest or its neighbours pushed off each site. r²SCAN relaxed every atom, from each ideal site and from a form off it, and from six pushes of the guest or a neighbour, shaken and without symmetry. The plane waves faded out smoothly about a cutoff of 510 eV, with Gaussian smearing of 0.05 eV, and energies are taken to zero width. It was relaxed on 3×3×1 k-points, and its energy is on 5×5×2. The DFT code's search for lower electronic states ran on each final structure, and included magnetic ones. HSE06 and PBEsol repeated the main sites as single points on r²SCAN's structures, at 480 and 480 eV. The structures were scaled by 0.998 for PBEsol, which brings the pure host to that functional's own volume. HSE06 took the coarser mesh, and its energies add r²SCAN's change from that to the finer one. There is no spin–orbit coupling, and no vibration or temperature. Neighbours are listed out to 2.88 Å, or to 1.22 times the nearest one's distance if that is more.", "known_errors": "No segregation energy has been checked against a measurement. Wider or longer cells moved ten guests' energies by 0.003 eV (3%) on average, and at most by 0.019. A search with about three times the starts, and harder shakes, changed one of 32 cases drawn at random by over 0.01 eV: an interstitial H, by 0.08. None of those guests had a lone pair.", "segregation_energy_on_the_site_nearest_the_fault's_middle_eV": {"r2SCAN": -0.059, "HSE06": -0.07, "PBEsol": -0.074}, "sites": [{"height_ang": -0.4, "segregation_energy_eV": {"r2SCAN": -0.059, "HSE06": -0.07, "PBEsol": -0.074}, "r2SCAN": {"without_the_guest": {"stacking": "hexagonal", "neighbours_ang": "3 Si at 2.360, 1 Si at 2.374", "bader_charge_e": -0.01}, "neighbours_ang": "3 Si at 1.842", "move_off_the_site_ang": 0.61, "bader_charge_e": -2.27, "moment_muB": 0.05, "segregation_on_the_coarser_mesh_eV": -0.059}}, {"height_ang": -2.77, "segregation_energy_eV": {"r2SCAN": -0.008, "HSE06": -0.022}, "r2SCAN": {"without_the_guest": {"stacking": "hexagonal", "neighbours_ang": "3 Si at 2.359, 1 Si at 2.374", "bader_charge_e": -0.01}, "neighbours_ang": "3 Si at 1.842", "move_off_the_site_ang": 0.63, "bader_charge_e": -2.27, "moment_muB": 0.05, "segregation_on_the_coarser_mesh_eV": -0.007}}, {"height_ang": -3.56, "r2SCAN": {"without_the_guest": {"stacking": "cubic", "neighbours_ang": "4 Si at 2.358", "bader_charge_e": 0.01}, "neighbours_ang": "3 Si at 1.846", "move_off_the_site_ang": 0.56, "bader_charge_e": -2.26, "moment_muB": 0.06, "segregation_on_the_coarser_mesh_eV": -0.013}}, {"height_ang": -5.92, "segregation_energy_eV": {"r2SCAN": 0.029}, "r2SCAN": {"without_the_guest": {"stacking": "cubic", "neighbours_ang": "4 Si at 2.357", "bader_charge_e": 0.0}, "neighbours_ang": "3 Si at 1.845", "move_off_the_site_ang": 0.58, "bader_charge_e": -2.26, "moment_muB": 0.06, "segregation_on_the_coarser_mesh_eV": 0.031}}, {"height_ang": -9.84, "segregation_energy_eV": {"r2SCAN": 0.002}, "r2SCAN": {"without_the_guest": {"stacking": "cubic", "neighbours_ang": "4 Si at 2.357", "bader_charge_e": 0.0}, "neighbours_ang": "3 Si at 1.845", "move_off_the_site_ang": 0.57, "bader_charge_e": -2.26, "moment_muB": 0.06, "segregation_on_the_coarser_mesh_eV": 0.002}}, {"height_ang": -12.2, "role": "the reference", "stands_at_eV": 0.0, "r2SCAN": {"without_the_guest": {"stacking": "cubic", "neighbours_ang": "4 Si at 2.357", "bader_charge_e": 0.0}, "neighbours_ang": "3 Si at 1.845", "move_off_the_site_ang": 0.58, "bader_charge_e": -2.26, "moment_muB": 0.06}}], "relaxation_volume_at_the_reference_from_the_cell's_pressure_r2SCAN_ang3": -18.6, "clean_fault_r2SCAN": {"energy_mJ_per_m2": 54.6, "expansion_along_the_normal_ang": 0.042, "volume_for_each_site_ang3": 20.21}, "perfect_crystal_r2SCAN": {"space_group": "Fd-3m (227)", "unstrained_cell_to_which_the_indices_refer": {"a_ang": 5.444, "b_ang": 5.444, "c_ang": 5.444, "alpha": 90.0, "beta": 90.0, "gamma": 90.0}, "bulk_modulus_at_fixed_shape_and_sites_GPa": 97, "unstrained_gap_eV": 0.77}, "structures_r2SCAN": {"about": "The atoms are those nearest the guest, in Å from it, with z along the fault's normal.", "cell_ang": [[11.55, -6.668, 0.0], [0.0, 13.336, 0.0], [0.0, 0.0, 25.189]], "at_a_height_of_-0.4_ang": ["N 0.000 0.000 0.000", "Si 0.344 0.198 -1.796", "Si 0.366 -1.622 0.794", "Si -1.222 1.128 0.793", "Si 2.617 1.511 1.069", "Si -1.438 -3.028 0.181", "Si -3.342 0.269 0.181", "Si -1.437 1.364 -2.887", "Si 0.463 -1.927 -2.887", "Si 2.354 -2.888 0.180", "Si -1.325 3.482 0.180", "Si 0.499 -1.833 3.224", "Si -1.338 1.349 3.224", "Si 2.307 1.332 -2.761", "Si -3.374 -1.947 0.974", "Si -1.464 -3.077 -2.182", "Si -3.396 0.271 -2.182", "Si 0.546 0.315 4.163"], "at_the_reference": ["N 0.000 0.000 0.000", "Si 0.323 0.187 1.805", "Si 0.341 -1.636 -0.783", "Si -1.247 1.114 -0.782", "Si 2.556 1.476 -1.043", "Si -1.465 -3.040 -0.173", "Si -3.365 0.251 -0.172", "Si -1.485 -0.857 2.920", "Si 2.296 -0.814 2.803", "Si 0.443 2.396 2.802", "Si 0.470 -1.837 -3.198", "Si -1.357 1.326 -3.198", "Si 2.317 -2.922 -0.177", "Si -1.372 3.468 -0.177", "Si -3.398 -1.962 -0.965", "Si -1.497 -3.087 2.176", "Si -3.422 0.247 2.176"]}, "run_times": ["r²SCAN relaxation of the perfect crystal, in the DFT code (2 atoms): 6 s on 8 vCPUs (AMD EPYC).", "r²SCAN relaxation of a fault, with single points of it and of the perfect crystal, in the DFT code (16 atoms): 24 s on 16 vCPUs (AMD EPYC).", "a search of a guest's sites and forms on the learned potential PET-MAD (192 atoms): 47 s on 16 vCPUs (Intel Xeon).", "r²SCAN runs of the wide cell without a guest, in the DFT code, 2 runs (192 atoms): 64 to 73 s each on 16 vCPUs (AMD EPYC, AMD EPYC 9755).", "r²SCAN relaxation and single point of a guest at one site, in the DFT code, 42 runs (192 atoms): 106 to 175 s each on one H100.", "r²SCAN relaxation and single point of a guest at one site, in the DFT code, 6 runs (192 atoms): 3,056 to 3,799 s each on 16 vCPUs (AMD EPYC 9755, Intel Xeon Platinum 8488C).", "HSE06 single points on r²SCAN's structures, in the DFT code (192 atoms): 67 s on one H100.", "PBEsol search for the perfect crystal's volume, in the DFT code (2 atoms): 4 s on 8 vCPUs (AMD EPYC).", "PBEsol single points on r²SCAN's structures, in the DFT code, 3 runs (192 atoms): 35 s each on one H100."]}